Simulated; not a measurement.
{"series": "Selective deposition: each precursor on a layer of nPrCOOH [butanoic acid] on bare Cu(111)", "what_changes": "the precursor", "about": "These values are gathered from the members' own records, and the series may have further members that aren't given here. A pair of members is compared in the methods that have both. The methods disagree on it if two put it in opposite orders, each by more than any stated margin, and it's otherwise too close to tell if one is within that margin. Signs are counted likewise. A percentage is null where the mean size is within the margin. Agreement between methods doesn't show that they're right.", "quantities": [{"quantity": "the whole precursor's adsorption energy on the full layer, in eV", "methods_and_checks": ["Plane-wave PAW DFT on slabs in the DFT code. Learned potentials proposed the structures, r²SCAN+rVV10 converged them, and any other method is a single point on those. Energies have no zero-point terms. Each member has the fastest of its searched reactions, by transition-state theory at 250 °C and 10 Pa, so the sort can change along the series. A product can fall back until its by-product leaves, or until a further step uses it up, which is assumed to take a second. An H atom that splits off an arriving molecule on a metal is assumed not to return. The layer is one packing in a small periodic cell, on an ideal slab, and a missing molecule repeats in every cell. A real layer has a range of gaps, and boundaries and dirt, and can spread aside to make room. A co-reactant can also change it, as by hydrolysing a silane's remaining ligands. So these numbers don't say whether a real film grows. No barrier in a layer has been checked against a measurement. Forty cases on layers were searched again, from another seed and with twice the effort. In r²SCAN+rVV10, 76 bound states moved by 0.06 eV on average (5% of the binding), and three were lower by 0.2 to 0.9 eV. 126 reactions' tops moved by 0.15 eV (13% of their mean distance from the gas's level): 12 were lower by 0.2 to 1.3 eV, and 14 higher by 0.2 to 1.0. So the fastest rate at 250 °C moved over a hundredfold on 17 of 75 faces. Both searches share their potentials and their rules for sites, and can miss the same path. These are calculated steps on ideal slabs, and no forecast of whether or where a film grows, even where the methods agree. A rule that we built on such steps called 22 of 50 published cases of selective deposition rightly (44%), where always saying “no selectivity” gets 25."], "members": [{"member": "HfCl₄ [hafnium tetrachloride]", "r²SCAN+rVV10": -0.36, "rev-vdW-DF2": -0.33, "optB88-vdW": -0.5}, {"member": "RuO₄ [ruthenium tetroxide]", "note": "It binds more strongly beyond a barrier to its entry. It's held by a transfer of charge, with no bond, and so this depends on its coverage.", "r²SCAN+rVV10": -0.77, "rev-vdW-DF2": -0.55, "optB88-vdW": -0.71}]}, {"quantity": "the energy of the fastest reaction's top on the full layer, from the reactants, in eV"}, {"quantity": "the whole precursor's adsorption energy on the layer with one molecule missing, in eV", "methods_and_checks": ["Plane-wave PAW DFT on slabs in the DFT code. Learned potentials proposed the structures, r²SCAN+rVV10 converged them, and any other method is a single point on those. Energies have no zero-point terms. Each member has the fastest of its searched reactions, by transition-state theory at 250 °C and 10 Pa, so the sort can change along the series. A product can fall back until its by-product leaves, or until a further step uses it up, which is assumed to take a second. An H atom that splits off an arriving molecule on a metal is assumed not to return. The layer is one packing in a small periodic cell, on an ideal slab, and a missing molecule repeats in every cell. A real layer has a range of gaps, and boundaries and dirt, and can spread aside to make room. A co-reactant can also change it, as by hydrolysing a silane's remaining ligands. So these numbers don't say whether a real film grows. No barrier in a layer has been checked against a measurement. Forty cases on layers were searched again, from another seed and with twice the effort. In r²SCAN+rVV10, 76 bound states moved by 0.06 eV on average (5% of the binding), and three were lower by 0.2 to 0.9 eV. 126 reactions' tops moved by 0.15 eV (13% of their mean distance from the gas's level): 12 were lower by 0.2 to 1.3 eV, and 14 higher by 0.2 to 1.0. So the fastest rate at 250 °C moved over a hundredfold on 17 of 75 faces. Both searches share their potentials and their rules for sites, and can miss the same path. These are calculated steps on ideal slabs, and no forecast of whether or where a film grows, even where the methods agree. A rule that we built on such steps called 22 of 50 published cases of selective deposition rightly (44%), where always saying “no selectivity” gets 25."], "members": [{"member": "HfCl₄ [hafnium tetrachloride]", "note": "It binds more strongly beyond a barrier to its entry.", "r²SCAN+rVV10": -0.35, "rev-vdW-DF2": -0.29, "optB88-vdW": -0.46}, {"member": "RuO₄ [ruthenium tetroxide]", "note": "It binds more strongly beyond a barrier to its entry. It's held by a transfer of charge, with no bond, and so this depends on its coverage.", "r²SCAN+rVV10": -1.01, "rev-vdW-DF2": -0.63, "optB88-vdW": -0.85}]}, {"quantity": "the energy of the fastest reaction's top on the layer with one molecule missing, from the reactants, in eV"}]}